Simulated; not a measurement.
{"title": "Ordered monolayers of R–C≡CH (R = phenyl) on bare RuAl(110)", "method": "Plane-wave PAW DFT in VASP 6.6.1, at 0 K with no vibrations. rev-vdW-DF2 relaxed the structures, and r²SCAN+rVV10, optB88-vdW and BEEF-vdW are single points on those. The three vdW-DFs use VASP's recommended PAW datasets at 500 eV, and r²SCAN+rVV10 harder ones at 600 eV. The single points have real-space projectors, a dipole correction and on a metal a finer mesh of k-points than the relaxations. Smearing is Gaussian, of 0.15 eV on a metal and otherwise 0.03, and energies are extrapolated to none. At each density, rigid molecules with extended chains were packed from random starts, the learned potential PET-MAD-S with D3 relaxed and varied the best of those, and DFT relaxed the lowest few. The free molecule is the lowest of up to four conformers, with its chain extended. A further search started with a ring lying flat on the face, and kept only layers whose every molecule is bound to it.", "known_errors": "This kind of calculation missed our marks against measured monolayers, each of which was compared at its measured density, or else at the one with the lowest energy per molecule. For 33 layers the change of work function was off by 0.5 to 0.6 eV (69 to 87%, by the functional), mostly too negative, which is about as poor as guessing one value. Only 8 of those were measured from a clean face, and there rev-vdW-DF2 was off by 0.4 eV (56%). The tilts of 22 were off by 23° (109%), mostly too large. The thicknesses of 13 were off by 18%, and the densities of 18 by 19%, both mostly too small. The energies are unchecked. A second, harder search of 55 random layers found a packing over 0.1 eV lower for 3 of them, by up to 0.3 eV (16%). It moved their changes of work function, which depend strongly on the packing, by about 0.14 eV (12%) on average, and by up to 1.6 eV. Finer k-points moved 16 layers' energies by at most 0.02 eV (0.3% on average). The layer is a perfect crystal with at most three molecules in its cell, on a flat face. So small a cell can space the heads unevenly, which overstates a layer's crowding. A real layer has disordered chains, domains and pinholes, and may rebuild the face, as thiolates do on Cu, Ag and Au by binding adatoms. The search started from the stated form of the head, with acidic protons free to move, so another form may be lower. No barrier to forming the layer, or to its falling apart, was calculated. The energies leave out the entropy that a gas loses on binding, and any solvent, so they don't by themselves say which density forms. ", "face": {"name": "bare RuAl(110)", "made": "The slab was cut from the bulk crystal, with 4 atomic layers. The lowest 2 are held at the bulk's places. It keeps the lattice constants of r²SCAN+rVV10, and was relaxed again in each layer's own cell.", "caveat": "In r²SCAN+rVV10 this slab is slightly lower with weak magnetic moments, which may be an artefact of the functional."}, "molecule": {"formula": "C₈H₆", "smiles": "C#Cc1ccccc1", "R": "phenyl"}, "equation": "R–C≡CH → RCC* + ½ H₂", "notation": "* marks what is on the face, and a negative energy is downhill from the clean face and the gas. A tilt is from the face's normal, and the thickness runs from the clean face's highest atom to each molecule's highest, both other than H, and is averaged over the cell's molecules. The change of work function is that of the vacuum level over the face, against that under the slab.", "layers": [{"molecules_per_nm²": 3.99, "area_per_molecule_Å²": 25.1, "molecules_in_the_cell": 2, "k_points": "7×5", "energy_of_the_equation_per_molecule_eV": {"rev-vdW-DF2": -2.58, "r²SCAN+rVV10": -2.76, "optB88-vdW": -2.55, "BEEF-vdW": -2.08}, "energy_per_area_in_rev-vdW-DF2_eV_per_nm²": -10.3, "change_of_work_function_eV": {"rev-vdW-DF2": -1.2, "r²SCAN+rVV10": -1.24, "optB88-vdW": -1.15, "BEEF-vdW": -1.08}, "work_function_of_the_clean_slab_eV": {"rev-vdW-DF2": 4.94, "r²SCAN+rVV10": 4.81, "optB88-vdW": 4.92, "BEEF-vdW": 4.91}, "tilt_of_each_tail_degrees": [20, 20], "thickness_Å": 6.0, "each_molecule's_bonds_to_the_face_Å": ["C–Ru 1.94, C–Ru 2.06, C–Ru 2.17, C–Al 2.23", "C–Ru 1.94, C–Ru 2.06, C–Ru 2.17, C–Al 2.23"], "packings_relaxed_with_the_potential": 78, "DFT's_other_packings_above_it_eV_per_molecule": [0.03, 0.03]}, {"molecules_per_nm²": 3.19, "area_per_molecule_Å²": 31.3, "molecules_in_the_cell": 2, "k_points": "5×6", "energy_of_the_equation_per_molecule_eV": {"rev-vdW-DF2": -2.66, "r²SCAN+rVV10": -2.91, "optB88-vdW": -2.43, "BEEF-vdW": -1.74}, "energy_per_area_in_rev-vdW-DF2_eV_per_nm²": -8.5, "change_of_work_function_eV": {"rev-vdW-DF2": -1.03, "r²SCAN+rVV10": -1.08, "optB88-vdW": -0.99, "BEEF-vdW": -0.91}, "work_function_of_the_clean_slab_eV": {"rev-vdW-DF2": 4.95, "r²SCAN+rVV10": 4.82, "optB88-vdW": 4.92, "BEEF-vdW": 4.91}, "tilt_of_each_tail_degrees": [91, 21], "thickness_Å": 4.3, "each_molecule's_bonds_to_the_face_Å": ["C–Ru 1.91, C–Ru 2.00, C–Ru 2.17, C–Ru 2.22, C–Ru 2.28, C–Ru 2.28, C–Al 2.34, C–Al 2.35, C–Ru 2.36, C–Al 2.38, C–Ru 2.43", "C–Ru 1.94, C–Ru 2.04, C–Ru 2.12"], "packings_relaxed_with_the_potential": 61, "DFT's_other_packings_above_it_eV_per_molecule": [0.17, 0.17, 0.17], "doubts": ["Some of these results are doubtful; see the notes after them."], "notes_on_the_results": {"doubts": ["A ring has leant over, and binds the metal through its own carbons, so its values are unlike an upright layer's, which in BEEF-vdW is often the lower."]}}], "between_the_densities": {"molecules_per_nm²_with_the_lowest_energy_per_molecule": {"rev-vdW-DF2": 3.19, "r²SCAN+rVV10": 3.19, "optB88-vdW": 3.99, "BEEF-vdW": 3.99}, "one_density_is_within_0.05_eV_of_the_lowest_in_every_method": false, "energy_of_each_added_molecule_eV": {"from 3.19 to 3.99 per nm²": {"rev-vdW-DF2": -2.3, "r²SCAN+rVV10": -2.1, "optB88-vdW": -3.0, "BEEF-vdW": -3.4}}, "note": "An added molecule's energy is a small difference between two layers, which magnifies their errors several times."}, "structure_of_one_layer": {"molecules_per_nm²": 3.99, "cell_Å": [[5.954, 0.0, 0.0], [0.0, 8.42, 0.0], [0.0, 0.0, 30.0]], "atoms_Å": ["Ru 2.98 6.31 1.00 held", "Al 4.47 0.00 1.00 held", "Ru 2.98 0.00 3.10 held", "Al 4.47 2.10 3.10 held", "Ru 2.98 2.11 5.22", "Al 4.47 4.21 5.23", "Ru 2.91 4.17 7.40", "Al 4.47 6.36 7.35", "Ru 2.98 2.10 1.00 held", "Al 4.47 4.21 1.00 held", "Ru 2.98 4.21 3.10 held", "Al 4.47 6.31 3.10 held", "Ru 2.97 6.30 5.25", "Al 4.46 0.00 5.15", "Ru 2.95 -0.01 7.40", "Al 4.45 2.08 7.31", "Ru 0.00 6.31 1.00 held", "Al 1.49 0.00 1.00 held", "Ru 0.00 0.00 3.10 held", "Al 1.49 2.10 3.10 held", "Ru 0.00 2.10 5.22", "Al 1.48 4.21 5.15", "Ru -0.03 4.22 7.40", "Al 1.49 6.27 7.35", "Ru 0.00 2.10 1.00 held", "Al 1.49 4.21 1.00 held", "Ru 0.00 4.21 3.10 held", "Al 1.49 6.31 3.10 held", "Ru -0.00 6.33 5.25", "Al 1.50 0.00 5.23", "Ru -0.06 0.04 7.40", "Al 1.48 2.13 7.31", "C 1.59 -0.40 8.73", "C 0.44 -0.21 9.38", "C -0.08 -0.16 10.72", "C -1.33 0.44 11.00", "C -1.79 0.53 12.31", "C -1.03 0.00 13.36", "C 0.20 -0.62 13.09", "C 0.68 -0.69 11.78", "H -1.92 0.84 10.17", "H -2.75 1.02 12.51", "H -1.39 0.07 14.39", "H 0.79 -1.04 13.90", "H 1.64 -1.17 11.57", "C 4.57 4.61 8.73", "C 3.42 4.43 9.38", "C 2.90 4.38 10.72", "C 3.65 4.92 11.78", "C 3.18 4.85 13.09", "C 1.95 4.22 13.36", "C 1.19 3.69 12.31", "C 1.65 3.78 11.00", "H 4.61 5.40 11.57", "H 3.77 5.28 13.90", "H 1.59 4.16 14.39", "H 0.24 3.20 12.52", "H 1.06 3.38 10.17"]}, "run_times": ["rev-vdW-DF2 relaxation of a molecule in VASP, with the learned potential PET-MAD-S choosing the steps (14 atoms): 182 s on 32 vCPUs (AMD EPYC).", "single points of a molecule in VASP, in rev-vdW-DF2, optB88-vdW, BEEF-vdW (14 atoms): 249 s on 32 vCPUs (AMD EPYC).", "single points of a molecule in VASP, in r²SCAN+rVV10 (14 atoms): 200 s on 32 vCPUs (AMD EPYC).", "rev-vdW-DF2 relaxation of a molecule in VASP, with the learned potential PET-MAD-S choosing the steps (2 atoms): 160 s on 8 vCPUs (AMD EPYC).", "single points of a molecule in VASP, in rev-vdW-DF2, optB88-vdW, BEEF-vdW (2 atoms): 206 s on 8 vCPUs (AMD EPYC).", "single points of a molecule in VASP, in r²SCAN+rVV10 (2 atoms): 183 s on 8 vCPUs (AMD EPYC).", "search over packings with the learned potential PET-MAD-S and D3, 4 runs (58 to 66 atoms): 298 to 646 s each on 32 vCPUs (AMD EPYC, Intel Xeon).", "rev-vdW-DF2 relaxation in VASP, with the learned potential PET-MAD-S choosing the steps, 7 runs (58 to 66 atoms): 1,079 to 4,665 s each on 32 vCPUs (AMD EPYC, Intel Xeon).", "rev-vdW-DF2 relaxation in VASP, with the learned potential PET-MAD-S choosing the steps, 6 runs (32 to 40 atoms): 778 to 1,631 s each on 16 vCPUs (AMD EPYC, Intel Xeon).", "single points in VASP, in rev-vdW-DF2, optB88-vdW, BEEF-vdW, 4 runs (58 to 66 atoms): 2,068 to 2,974 s each on 32 vCPUs (AMD EPYC, Intel Xeon).", "single points in VASP, in rev-vdW-DF2, optB88-vdW, BEEF-vdW, 4 runs (32 to 40 atoms): 2,331 to 3,586 s each on 16 vCPUs (AMD EPYC).", "single points in VASP, in r²SCAN+rVV10, 4 runs (32 to 66 atoms): 2,113 to 3,435 s each on 32 vCPUs (AMD EPYC, Intel Xeon).", "single points in VASP, in rev-vdW-DF2, with spin, 2 runs (58 to 66 atoms): 553 to 638 s each on 32 vCPUs (AMD EPYC, Intel Xeon)."]}